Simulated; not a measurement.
{"formula": "Ba3Pt7Al2", "space_group": "R-3m", "property": "plasma frequency and Fermi velocity", "method": {"name": "r²SCAN", "program": "The DFT code and BoltzTraP2 26.3.1", "known_error": "In our tests on 28 metals, its plasma frequencies missed the measured ones by 13% in the median and were mostly too high, most of all in the magnets Fe and FeSn, at 1.7 and 2.6 times the measured."}, "notes": ["BoltzTraP2 interpolated the bands from 663 irreducible k-points. The sums over the Fermi surface are at 300 K, without spin–orbit coupling. The plasma frequency is Drude's, unscreened. All electrons are taken to have one mean free path λ, which isn't calculated. Correlations that make electrons heavier are left out."], "structure": {"cell": {"a": 5.75, "c": 25.625}, "sites": [["Ba", "3a", 0, 0, 0], ["Ba", "6c", 0, 0, 0.1415], ["Pt", "3b", 0, 0, 0.5], ["Pt", "18h", 0.1635, 0.8365, 0.4075], ["Al", "6c", 0, 0, 0.3313]], "relaxed_in": "r²SCAN", "starting_structure": "a guess, made by putting other elements into another crystal's structure, and relaxing or resizing it with learned potentials"}, "values": {"plasma_frequency_eV": 3.25, "rms_fermi_velocity_1e5_m_per_s": 4.7, "resistivity_times_mean_free_path_1e-16_ohm_m2": 23.7, "lowest_plasma_frequency_eV": 2.81, "highest_plasma_frequency_eV": 3.97, "resistivity_times_mean_free_path_along_best_axis_1e-16_ohm_m2": 16.8, "resistivity_times_mean_free_path_along_worst_axis_1e-16_ohm_m2": 29.8}, "ground_state": {"method": "r²SCAN", "program": "dft", "energy_above_hull_meV_per_atom": 1, "magnetic_order": "none"}, "notes_on_the_results": {"notes": ["The plasma frequency is 2.81 eV in the ab plane and 3.97 along c, with a root mean square of 3.25. On their own k-mesh, these sums have 0.37 states per eV and atom at the Fermi level.", "The resistivity times λ is 29.8 × 10⁻¹⁶ Ω m² in the ab plane and 16.8 along c, with a harmonic mean of 23.7."]}, "run_times": {"this_property": ["r²SCAN single point with band energies (12 atoms, 196 k-points, bands at 40 k-points): 22 s on 4 vCPUs (AMD EPYC).", "r²SCAN single point with band energies, 6 runs (12 atoms, 196 k-points): from 16 s (bands at 98 k-points) to 31 s (bands at 320 k-points) on 16 vCPUs (AMD EPYC), summing to 2.5 min.", "BoltzTraP2, band interpolation and Boltzmann transport, 4 runs (12 atoms, 8 bands): from 4 s (40 irreducible k-points) to 7 s (663 irreducible k-points) on 4 vCPUs (AMD EPYC), summing to 21 s.", "Together these used 44 vCPU-minutes."]}}